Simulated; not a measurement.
{"material": "I4/mmm Dy₂O₂Te(101) on R-3m AgInO₂(11-20)", "family": "junctions of semiconductors and insulators", "design": {"substrate": "AgInO2", "film": "Dy2O2Te", "fit": 1}, "method": "One abrupt interface between two stoichiometric slabs in vacuum, at 0 K, with the film strained to the substrate. Indices are on the axes of each space group's standard setting. Each crystal was relaxed beforehand in r²SCAN+rVV10 in VASP. The learned potential PET-MAD ranked its faces and endings, and with D3 chose the arrangement, and but for magnetic metals and some other magnets set the film's thinning and inner displacements and each slab's far face, which DFT holds as they are. r²SCAN+rVV10 in our DFT code (PAW, 480 eV, dipole correction) relaxed up to 6 Å on each side of the interface, and the same atoms of each slab alone, for up to three pairs of endings. The values are those of the pair with the highest work of separation less the cost of its two cuts, which is the potential's less what the bare slabs gain in DFT. Band edges are those of the unstrained bulk crystals in HSE06, plus any spin–orbit shift from r²SCAN in VASP, lined up by the atoms' potentials in each slab's middle, and followed to the interface along any field there.", "check_against_measurements": {"summary": "The valence offsets were compared with published measurements on 103 pairs, whatever face was measured, and the conduction offsets on 40, many of them derived from measured gaps. They were 0.91 and 0.93 eV off (root mean square). Half of the valence offsets were within 0.38 eV, but 19 missed by over 1 eV, and the worst by 3.9 eV. Sorted afterwards, those with a face that is said to be made neutral by a partly filled plane, or with a warning of a field, did no better than predicting no change, and those with a gap of over 6 eV were about 1.2 eV off. The work and the dipole are unchecked. About a fifth of the library was added after this comparison: most of its magnets, ordered alloys and semimetals, every crystal of over 24 atoms, and those with Pr, Nd or a noble gas.", "properties": {"valence offset": {"bar": "missed, with a mean error in a change of 0.92 eV, against a bar of 0.35 and 1.76 for predicting no change", "least_change_taken_as_resolved": "0.95 eV"}, "conduction offset": {"bar": "missed, with a mean error in a change of 0.70 eV, against a bar of 0.35 and 1.42 for predicting no change", "least_change_taken_as_resolved": "0.95 eV"}}}, "known_limit": "Where our DFT code holds a lanthanide's 4f shell in the core, it uses pslibrary's PAW files with an added f projector. That projector was set by agreement with VASP, so a repeat in VASP isn't wholly independent. Our DFT code often warns that a k-mesh, which is shifted off Γ, lacks the crystal's symmetry. For 107 bulk crystals with that warning, the HSE06 gaps were within 0.1 eV of VASP's. Its effect on the slabs is untested.", "warnings": ["The 4f electrons of Dy are held in the core, as for a trivalent atom, by pslibrary's PAW files with an added f projector that was set by agreement with VASP.", "Nothing tests how far the two crystals would react in time, or whether this interface could be grown. Other faces, endings or oxygen contents can give very different values."], "caution": "Some of these results are doubtful; see the notes after them.", "substrate": {"formula": "AgInO2", "space_group": "R-3m", "lattice_lengths_A": [3.275, 3.275, 18.912], "face": "(11-20)", "cells_in_the_ending": 1, "outer_planes_before_relaxing": "AgInO₂, AgInO₂ at 1.6 Å", "on_the_relaxed_bare_face": "each element's outermost atom lies at a depth of 0.0 Å for O, 0.1 Å for In and 0.2 Å for Ag", "hse06_gap_eV": 1.62, "r2scan_rvv10_gap_without_spin_orbit_coupling_eV": 0.7, "spin_orbit_coupling_included": true, "bare_ionisation_energy_eV": 5.87, "bare_electron_affinity_eV": 4.25}, "film": {"formula": "Dy2O2Te", "space_group": "I4/mmm", "lattice_lengths_A": [3.899, 3.899, 12.369], "face": "(101)", "cells_in_the_ending": 1, "outer_planes_before_relaxing": "Dy, O at 0.3 Å, Te at 1.3 Å, O at 2.2 Å", "on_the_relaxed_bare_face": "each element's outermost atom lies at a depth of 0.0 Å for O, 0.0 Å for Dy and 1.0 Å for Te", "note": "The lattice lengths are the unstrained crystal's, and the bare levels the strained film's.", "hse06_gap_eV": 1.67, "r2scan_rvv10_gap_without_spin_orbit_coupling_eV": 1.45, "spin_orbit_coupling_included": true, "bare_ionisation_energy_eV": 3.02, "bare_electron_affinity_eV": 1.35}, "fit": "3 cells of Dy₂O₂Te(101) on 2 of AgInO₂(11-20), with [11-1] along [1-10-1], in 71.5 Å² and 202 atoms; the film is strained by −2.8% and −3.0% in the plane and +1.5% along its normal", "values": {"valence_offset_eV": 1.18, "conduction_offset_eV": 1.23, "work_of_separation_J_per_m2": 1.3, "shortest_distance_across_A": 2.19, "interface_dipole_eV": -1.67, "alignment": "staggered (type II), with the lower conduction edge in AgInO₂ and the higher valence edge in Dy₂O₂Te"}, "standard_errors": {}, "definitions": {"valence_offset_eV": "The film's valence edge less the substrate's.", "conduction_offset_eV": "The film's conduction edge less the substrate's.", "work_of_separation_J_per_m2": "The energy to part the interface into two relaxed slabs, with the film still strained.", "shortest_distance_across_A": "The shortest distance between an atom of the substrate and one of the film.", "interface_dipole_eV": "How far joining raises the film's levels against the substrate's, from where a common vacuum level puts them."}, "search": ["the learned potential PET-MAD, with D3's dispersion, relaxed 32 placings, and has a work of separation of 1.25 J/m² for this one", "AgInO₂ ends, before relaxing and in one cell of its face, in AgInO₂, AgInO₂ at 1.6 Å", "Dy₂O₂Te ends, before relaxing and in one cell of its face, in Dy, O at 0.3 Å, Te at 1.3 Å, O at 2.2 Å", "the potential has no spin, and was given Y in place of Dy"], "other_endings": [], "bonding": "shortest distance across 2.19 Å (O–In, the film's atom first); contacts within 1.17 times their covalent radii and 0.7 Å of both atoms' shortest: O–In 2.8 per nm² at 2.19–2.26 Å, Dy–O 4.2 per nm² at 2.19–2.36 Å, Te–In 1.4 per nm² at 2.88 Å, Dy–Ag 1.4 per nm² at 3.68 Å", "structure": {"cell_A": [[1.891, 6.304, 0.0], [-11.347, 0.0, 0.0], [0.0, 0.0, 57.6]], "symbols": "Ag In O O Ag In O O Ag In O O Ag In O O Ag In O O Ag In O O Ag In O O Ag In O O Ag In O O Ag In O O Ag In O O Ag In O O Ag In O O Ag In O O Ag In O O Ag In O O Ag In O O Ag In O O Ag In O O Ag In O O Ag In O O Ag In O O Ag In O O Ag In O O Ag In O O Ag In O O Ag In O O Ag In O O Dy O Te O Dy Dy O Te O Dy Dy O Te O Dy Dy O Te O Dy Dy O Te O Dy Dy O Te O Dy Dy O Te O Dy Dy O Te O Dy Dy O Te O Dy Dy O Te O Dy Dy O Te O Dy Dy O Te O Dy Dy O Te O Dy Dy O Te O Dy Dy O Te O Dy Dy O Te O Dy Dy O Te O Dy Dy O Te O Dy", "substrate_atoms": 112, "positions_from_the_learned_potential_A": [[-0.94, 6.29, 6.85], [-10.4, 3.14, 6.79], [-0.76, 4.2, 6.65], [-3.02, 2.08, 6.66], [-9.45, 6.3, 8.45], [-1.89, 3.15, 8.19], [-3.73, 4.24, 8.33], [-0.05, 2.05, 8.34], [-0.94, 6.3, 9.93], [-10.4, 3.15, 9.94], [-0.94, 4.22, 9.91], [-2.84, 2.08, 9.91], [1.89, 6.3, 11.55], [-1.89, 3.15, 11.55], [-3.78, 4.23, 11.55], [-0.0, 2.07, 11.55], [-0.95, 6.3, 13.19], [0.95, 3.15, 13.19], [-0.95, 4.23, 13.19], [-2.84, 2.07, 13.19], [1.89, 6.3, 14.82], [-1.89, 3.15, 14.82], [-3.78, 4.23, 14.82], [-0.0, 2.07, 14.82], [-0.95, 6.3, 16.46], [0.95, 3.15, 16.46], [-0.95, 4.23, 16.46], [-2.84, 2.07, 16.46], [1.89, 6.3, 18.1], [-1.89, 3.15, 18.1], [-3.78, 4.23, 18.1], [-0.0, 2.07, 18.1], [-0.95, 6.3, 19.74], [0.95, 3.15, 19.74], [-0.95, 4.23, 19.74], [-2.84, 2.07, 19.74], [1.89, 6.3, 21.37], [-1.89, 3.15, 21.37], [-3.78, 4.23, 21.37], [-0.0, 2.07, 21.37], [-0.95, 6.3, 23.01], [0.95, 3.15, 23.01], [-0.95, 4.23, 23.01], [-2.84, 2.07, 23.01], [1.87, 6.29, 24.51], [-1.86, 3.16, 24.64], [-3.72, 4.28, 24.57], [0.0, 2.07, 24.65], [-0.96, 6.26, 26.11], [-10.4, 3.1, 26.42], [-0.94, 4.2, 26.39], [-2.96, 2.05, 26.18], [-5.27, 0.31, 27.75], [-2.06, 2.93, 27.84], [-3.63, 4.53, 27.64], [-0.25, 1.97, 27.79], [-6.62, 6.29, 6.85], [-4.73, 3.14, 6.79], [-6.44, 4.2, 6.65], [-8.69, 2.08, 6.66], [-3.78, 6.3, 8.45], [-7.56, 3.15, 8.19], [-9.41, 4.24, 8.33], [-5.72, 2.05, 8.34], [-6.61, 6.3, 9.93], [-4.73, 3.15, 9.94], [-6.62, 4.22, 9.91], [-8.51, 2.08, 9.91], [-3.78, 6.3, 11.55], [-7.56, 3.15, 11.55], [-9.46, 4.23, 11.55], [-5.67, 2.07, 11.55], [-6.62, 6.3, 13.19], [-4.73, 3.15, 13.19], [-6.62, 4.23, 13.19], [-8.51, 2.07, 13.19], [-3.78, 6.3, 14.82], [-7.56, 3.15, 14.82], [-9.46, 4.23, 14.82], [-5.67, 2.07, 14.82], [-6.62, 6.3, 16.46], [-4.73, 3.15, 16.46], [-6.62, 4.23, 16.46], [-8.51, 2.07, 16.46], [-3.78, 6.3, 18.1], [-7.56, 3.15, 18.1], [-9.46, 4.23, 18.1], [-5.67, 2.07, 18.1], [-6.62, 6.3, 19.74], [-4.73, 3.15, 19.74], [-6.62, 4.23, 19.74], [-8.51, 2.07, 19.74], [-3.78, 6.3, 21.37], [-7.56, 3.15, 21.37], [-9.46, 4.23, 21.37], [-5.67, 2.07, 21.37], [-6.62, 6.3, 23.01], [-4.73, 3.15, 23.01], [-6.62, 4.23, 23.01], [-8.51, 2.07, 23.01], [-5.62, 0.05, 24.57], [-7.6, 3.15, 24.65], [-9.5, 4.2, 24.69], [-5.68, 2.12, 24.65], [-6.74, 6.19, 26.19], [-4.73, 3.33, 26.19], [-6.68, 4.13, 26.34], [-8.53, 1.96, 26.24], [1.85, 6.26, 27.36], [-7.48, 2.7, 27.93], [-9.14, 4.18, 27.81], [-5.35, 2.41, 28.04], [-4.87, 1.99, 50.93], [-6.76, 2.99, 50.95], [-4.87, 6.01, 49.91], [-4.87, 2.64, 48.94], [-6.76, 3.72, 48.71], [-4.87, 1.06, 47.35], [-6.76, 2.17, 47.07], [-4.87, 5.01, 46.12], [-4.87, 1.54, 45.19], [-6.76, 2.6, 44.86], [-6.76, 6.27, 43.61], [-6.76, 1.03, 43.28], [-4.87, 3.87, 42.35], [-8.65, 0.4, 41.41], [-6.76, 1.47, 41.09], [-6.76, 5.13, 39.84], [-4.87, 6.19, 39.51], [-4.87, 2.73, 38.58], [-6.76, 5.57, 37.64], [-6.76, 0.33, 37.31], [-6.76, 3.99, 36.06], [-4.87, 5.05, 35.74], [-4.89, 1.63, 34.87], [-6.74, 4.46, 33.8], [-4.84, 5.5, 33.53], [-6.79, 2.99, 32.07], [-4.84, 3.99, 31.8], [-4.95, 0.6, 31.14], [-6.92, 3.66, 29.89], [-4.82, 4.21, 29.51], [-8.65, 1.99, 50.93], [0.8, 2.99, 50.95], [-8.66, 6.01, 49.91], [-8.65, 2.64, 48.94], [0.8, 3.72, 48.71], [-8.65, 1.06, 47.35], [-10.55, 2.17, 47.07], [-8.65, 5.01, 46.12], [-8.65, 1.54, 45.19], [-10.55, 2.6, 44.86], [0.8, 6.27, 43.61], [-10.55, 1.03, 43.28], [-8.65, 3.87, 42.35], [-1.09, 0.4, 41.41], [-10.55, 1.47, 41.09], [0.8, 5.13, 39.84], [-8.65, 6.19, 39.51], [-8.65, 2.73, 38.58], [0.8, 5.57, 37.64], [-10.55, 0.33, 37.31], [0.8, 3.99, 36.06], [-8.65, 5.05, 35.74], [-8.64, 1.6, 34.54], [0.79, 4.47, 33.89], [-8.68, 5.55, 33.6], [0.81, 3.02, 32.16], [-8.64, 4.1, 31.96], [-8.48, 0.77, 29.92], [0.71, 3.81, 30.15], [-8.76, 4.83, 29.87], [-1.09, 1.99, 50.93], [-2.98, 2.99, 50.95], [-1.09, 6.01, 49.91], [-1.09, 2.64, 48.94], [-2.98, 3.72, 48.71], [-1.09, 1.06, 47.35], [-2.98, 2.17, 47.07], [-1.09, 5.01, 46.12], [-1.09, 1.54, 45.19], [-2.98, 2.6, 44.86], [-2.98, 6.27, 43.61], [-2.98, 1.03, 43.28], [-1.09, 3.87, 42.35], [-4.87, 0.4, 41.41], [-2.98, 1.47, 41.09], [-2.98, 5.13, 39.84], [-1.09, 6.19, 39.51], [-1.09, 2.73, 38.58], [-2.98, 5.57, 37.64], [-2.98, 0.33, 37.31], [-2.98, 3.99, 36.06], [-1.09, 5.05, 35.74], [-1.09, 1.64, 34.91], [-2.99, 4.42, 33.87], [-1.1, 5.6, 33.62], [-2.96, 2.93, 32.2], [-1.13, 4.09, 32.04], [-0.98, 0.69, 31.22], [-2.68, 3.4, 29.87], [-1.04, 4.89, 30.07]], "relaxed_positions_A": [[-0.94, 6.29, 6.85], [-10.4, 3.14, 6.79], [-0.76, 4.2, 6.65], [-3.02, 2.08, 6.66], [-9.45, 6.3, 8.45], [-1.89, 3.15, 8.19], [-3.73, 4.24, 8.33], [-0.05, 2.05, 8.34], [-0.94, 6.3, 9.93], [-10.4, 3.15, 9.94], [-0.94, 4.22, 9.91], [-2.84, 2.08, 9.91], [1.89, 6.3, 11.55], [-1.89, 3.15, 11.55], [-3.78, 4.23, 11.55], [0.0, 2.07, 11.55], [-0.95, 6.3, 13.19], [0.95, 3.15, 13.19], [-0.95, 4.23, 13.19], [-2.84, 2.07, 13.19], [1.89, 6.3, 14.82], [-1.89, 3.15, 14.82], [-3.78, 4.23, 14.82], [0.0, 2.07, 14.82], [-0.95, 6.3, 16.46], [0.95, 3.15, 16.46], [-0.95, 4.23, 16.46], [-2.84, 2.07, 16.46], [1.89, 6.3, 18.1], [-1.89, 3.15, 18.1], [-3.78, 4.23, 18.1], [0.0, 2.07, 18.1], [-0.95, 6.3, 19.74], [0.95, 3.15, 19.74], [-0.95, 4.23, 19.74], [-2.84, 2.07, 19.74], [1.89, 6.3, 21.37], [-1.89, 3.15, 21.37], [-3.78, 4.23, 21.37], [0.0, 2.07, 21.37], [-0.95, 6.3, 23.01], [0.95, 3.15, 23.01], [-0.95, 4.23, 23.01], [-2.84, 2.07, 23.01], [1.86, 6.29, 24.53], [-1.86, 3.15, 24.64], [-3.73, 4.27, 24.57], [0.0, 2.07, 24.64], [-0.97, 6.27, 26.16], [-10.4, 3.09, 26.41], [-0.94, 4.21, 26.38], [-2.94, 2.05, 26.19], [-5.26, 0.31, 27.81], [-2.05, 2.96, 27.85], [-3.61, 4.53, 27.65], [-0.25, 1.97, 27.78], [-6.62, 6.29, 6.85], [-4.73, 3.14, 6.79], [-6.44, 4.2, 6.65], [-8.69, 2.08, 6.66], [-3.78, 6.3, 8.45], [-7.56, 3.15, 8.19], [-9.41, 4.24, 8.33], [-5.72, 2.05, 8.34], [-6.61, 6.3, 9.93], [-4.73, 3.15, 9.94], [-6.62, 4.22, 9.91], [-8.51, 2.08, 9.91], [-3.78, 6.3, 11.55], [-7.56, 3.15, 11.55], [-9.46, 4.23, 11.55], [-5.67, 2.07, 11.55], [-6.62, 6.3, 13.19], [-4.73, 3.15, 13.19], [-6.62, 4.23, 13.19], [-8.51, 2.07, 13.19], [-3.78, 6.3, 14.82], [-7.56, 3.15, 14.82], [-9.46, 4.23, 14.82], [-5.67, 2.07, 14.82], [-6.62, 6.3, 16.46], [-4.73, 3.15, 16.46], [-6.62, 4.23, 16.46], [-8.51, 2.07, 16.46], [-3.78, 6.3, 18.1], [-7.56, 3.15, 18.1], [-9.46, 4.23, 18.1], [-5.67, 2.07, 18.1], [-6.62, 6.3, 19.74], [-4.73, 3.15, 19.74], [-6.62, 4.23, 19.74], [-8.51, 2.07, 19.74], [-3.78, 6.3, 21.37], [-7.56, 3.15, 21.37], [-9.46, 4.23, 21.37], [-5.67, 2.07, 21.37], [-6.62, 6.3, 23.01], [-4.73, 3.15, 23.01], [-6.62, 4.23, 23.01], [-8.51, 2.07, 23.01], [-5.64, 0.05, 24.6], [-7.6, 3.15, 24.65], [-9.5, 4.21, 24.68], [-5.68, 2.11, 24.65], [-6.73, 6.19, 26.18], [-4.72, 3.31, 26.21], [-6.67, 4.12, 26.34], [-8.53, 1.96, 26.21], [1.86, 6.25, 27.4], [-7.48, 2.72, 27.92], [-9.15, 4.18, 27.81], [-5.34, 2.42, 28.05], [-4.89, 1.96, 50.97], [-6.78, 2.96, 50.99], [-4.89, 5.99, 49.95], [-4.89, 2.62, 48.97], [-6.78, 3.69, 48.75], [-4.89, 1.04, 47.39], [-6.78, 2.15, 47.1], [-4.89, 4.98, 46.16], [-4.89, 1.52, 45.22], [-6.78, 2.58, 44.9], [-6.78, 6.24, 43.65], [-6.78, 1.0, 43.32], [-4.89, 3.84, 42.39], [-8.67, 0.38, 41.45], [-6.78, 1.44, 41.13], [-6.78, 5.11, 39.88], [-4.89, 6.17, 39.55], [-4.89, 2.7, 38.61], [-6.78, 5.54, 37.68], [-6.78, 0.3, 37.35], [-6.78, 3.97, 36.1], [-4.89, 5.03, 35.78], [-4.9, 1.61, 34.92], [-6.75, 4.44, 33.83], [-4.85, 5.48, 33.57], [-6.79, 2.99, 32.09], [-4.86, 4.02, 31.8], [-4.97, 0.6, 31.22], [-6.93, 3.65, 29.91], [-4.84, 4.21, 29.51], [-8.67, 1.96, 50.97], [0.79, 2.96, 50.99], [-8.67, 5.99, 49.95], [-8.67, 2.62, 48.97], [0.78, 3.69, 48.75], [-8.67, 1.04, 47.39], [-10.56, 2.15, 47.1], [-8.67, 4.98, 46.16], [-8.67, 1.52, 45.22], [-10.56, 2.58, 44.9], [0.79, 6.24, 43.65], [-10.56, 1.0, 43.32], [-8.67, 3.84, 42.39], [-1.11, 0.38, 41.45], [-10.56, 1.44, 41.13], [0.79, 5.11, 39.88], [-8.67, 6.17, 39.55], [-8.67, 2.7, 38.61], [0.78, 5.54, 37.68], [-10.56, 0.3, 37.35], [0.79, 3.97, 36.1], [-8.67, 5.03, 35.78], [-8.65, 1.57, 34.48], [0.77, 4.45, 33.92], [-8.7, 5.52, 33.64], [0.77, 3.02, 32.2], [-8.66, 4.07, 31.98], [-8.48, 0.7, 29.71], [0.67, 3.79, 30.17], [-8.8, 4.8, 29.88], [-1.11, 1.96, 50.97], [-3.0, 2.96, 50.99], [-1.11, 5.99, 49.95], [-1.11, 2.62, 48.97], [-3.0, 3.69, 48.75], [-1.11, 1.04, 47.39], [-3.0, 2.15, 47.1], [-1.11, 4.98, 46.16], [-1.11, 1.52, 45.22], [-3.0, 2.58, 44.9], [-3.0, 6.24, 43.65], [-3.0, 1.0, 43.32], [-1.11, 3.84, 42.39], [-4.89, 0.38, 41.45], [-3.0, 1.44, 41.13], [-3.0, 5.11, 39.88], [-1.11, 6.17, 39.55], [-1.11, 2.7, 38.61], [-3.0, 5.54, 37.68], [-3.0, 0.3, 37.35], [-3.0, 3.97, 36.1], [-1.11, 5.03, 35.78], [-1.09, 1.61, 34.96], [-3.0, 4.4, 33.9], [-1.12, 5.6, 33.66], [-2.99, 2.94, 32.19], [-1.15, 4.1, 32.06], [-0.99, 0.68, 31.27], [-2.69, 3.42, 29.9], [-1.07, 4.91, 30.11]], "largest_force_eV_per_A": 0.045}, "notes_on_the_results": {"warnings": ["The joined cell has rearranged, moving an atom of Te in Dy₂O₂Te by 1.4 Å, and another search could end elsewhere."]}, "run_times": ["structure search with the learned potential PET-MAD and D3 (202 atoms): 423 s on 16 vCPUs (AMD EPYC).", "r²SCAN+rVV10 potentials and edges of a bulk crystal in our DFT code, 2 runs (4 to 5 atoms): 7 to 16 s each on 16 vCPUs (AMD EPYC, Intel Xeon).", "HSE06 band edges of a bulk crystal in our DFT code (4 atoms): 6 s on 16 vCPUs (AMD EPYC).", "HSE06 band edges of a bulk crystal in our DFT code (5 atoms): 61 s on 16 vCPUs (AMD EPYC).", "r²SCAN+rVV10 relaxation of a slab in our DFT code, 3 runs (90 to 202 atoms): 182 to 2,122 s each on 16 vCPUs (Intel Xeon).", "r²SCAN+rVV10 single point of a slab in our DFT code, 3 runs (90 to 202 atoms): 107 to 729 s each on 16 vCPUs (Intel Xeon)."]}